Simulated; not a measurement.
{"series": "Cr at the grain boundaries of Ni (fcc)", "what_changes": "the boundary", "about": "These values are gathered from the members' own records, and the series may have further members that aren't given here. A pair of members is compared in the methods that have both. The methods disagree on it if two put it in opposite orders, each by more than any stated margin, and it's otherwise too close to tell if one is within that margin. Signs are counted likewise. A percentage is null where the mean size is within the margin. Agreement between methods doesn't show that they're right.", "quantities": [{"quantity": "segregation energy, in eV: the guest's lowest form at the boundary less its lowest in the bulk, so negative where it's bound", "methods_and_checks": ["In our tests on 14 cases in metals, twice the area moved the lowest segregation energy by 0.04 eV on average (6% of the mean size, and at most 0.20 eV), and the change in the work of separation by 0.05 eV on average (5% of the mean size, and at most 0.39 eV). Harder searches on other potentials found a form over 0.05 eV lower, in the bulk or at the boundary, in none of 40 random cases, and on the faces in 1 of 40. This sort missed its lab check, of segregation energies in metals. Differences between guests' enthalpies in one metal were off by 0.43 eV, or 139% of their measured size. The median of three of our higher-energy boundaries stood for a polycrystal. Ours is the lowest site's energy at 0 K, while a measurement is made hot, and averages over many sites."], "members": [{"member": "Σ11 (113)[1-10] symmetric tilt boundary"}, {"member": "Σ9 (221)[1-10] symmetric tilt boundary"}, {"member": "Σ5 (310)[001] symmetric tilt boundary"}, {"member": "Σ5 (210)[001] symmetric tilt boundary"}]}, {"quantity": "change in the ideal work of separation, in eV for each guest, when the boundary is parted into two free faces, with the guest in its lowest form on or just under either face", "methods_and_checks": ["In our tests on 14 cases in metals, twice the area moved the lowest segregation energy by 0.04 eV on average (6% of the mean size, and at most 0.20 eV), and the change in the work of separation by 0.05 eV on average (5% of the mean size, and at most 0.39 eV). Harder searches on other potentials found a form over 0.05 eV lower, in the bulk or at the boundary, in none of 40 random cases, and on the faces in 1 of 40. This sort passed its lab check, of the sign of a guest's effect on cohesion in metals. Most of those measurements are loose, and the size of the change is unchecked."], "members": [{"member": "Σ11 (113)[1-10] symmetric tilt boundary"}, {"member": "Σ9 (221)[1-10] symmetric tilt boundary"}, {"member": "Σ5 (310)[001] symmetric tilt boundary"}, {"member": "Σ5 (210)[001] symmetric tilt boundary"}]}]}